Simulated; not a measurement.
{"formula": "MgSnTeO6", "space_group": "P321", "property": "band gap", "method": {"name": "HSE06, without phonons or spin–orbit coupling, but for the values that name the coupling", "program": "dft"}, "notes": ["HSE06's band edges were sought on its k-mesh, at points where the ground state's bands lie at or near their edges, and where its own levels pointed to a narrower gap. So a place that symmetry doesn't fix is usually taken from those bands, and is only rough.", "The change that spin–orbit coupling makes to the gap is from HSE06 made self-consistent with it.", "Coordinates of k are in the reciprocal axes of the conventional cell."], "values": {"band_gap_eV": 4.07, "gap_type": "indirect", "valence_top_at": "near k = (0.04, 0.37, 0.33)", "conduction_bottom_at": "Γ", "least_direct_gap_eV": 4.17, "least_direct_gap_at": "Γ", "band_gap_with_spin_orbit_eV": 4.07, "least_direct_gap_with_spin_orbit_eV": 4.17}, "structure": {"cell": {"a": 8.748, "c": 4.696}, "sites": [["Mg", "3e", 0.3669, 0, 0], ["Sn", "3f", 0.6979, 0, 0.5], ["Te", "1a", 0, 0, 0], ["Te", "2d", "1/3", "2/3", 0.4879], ["O", "6g", 0.0937, 0.2105, 0.2246], ["O", "6g", 0.1227, 0.5845, 0.2639], ["O", "6g", 0.2211, 0.454, 0.7173]], "relaxed_in": "r²SCAN", "starting_structure": "a guess, made by putting other elements into another crystal's structure, and relaxing or resizing it with learned potentials"}, "ground_state": {"method": "r²SCAN", "program": "dft", "energy_above_hull_meV_per_atom": 0, "band_gap_eV": 2.94, "band_gap_with_spin_orbit_eV": 2.94, "magnetic_order": "none"}, "notes_on_the_results": {"on_the_method": {"known_error": "In our tests on crystals other than halides to which it gave 4 to 6 eV, HSE06 missed 14 measured band gaps by 0.4 eV on average, nearly always too narrow, and 28 edges of absorption by as much, either way."}}, "run_times": {"this_property": ["HSE06 single point with band energies, 2 runs (27 atoms): 37 s (16 k-points, bands at 1 k-point) and 85 s (36 k-points, bands at 3 k-points) on 16 vCPUs (AMD EPYC).", "HSE06+SOC single point with band energies (27 atoms, 16 k-points, bands at 1 k-point): 3.1 min on 32 vCPUs (AMD EPYC).", "Together these used 2.2 vCPU-hours."]}}